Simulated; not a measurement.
{"material": "Fd-3m La₂Zr₂O₇(110) on Pnma Sb₂S₃(100)", "family": "junctions of semiconductors and insulators", "design": {"substrate": "Sb2S3", "film": "La2Zr2O7", "fit": 1}, "method": "One abrupt interface between two stoichiometric slabs in vacuum, at 0 K, with the film strained to the substrate. Indices are on the axes of each space group's standard setting. Each crystal was relaxed beforehand in r²SCAN+rVV10 in VASP. The learned potential PET-MAD ranked its faces and endings, and with D3 chose the arrangement, and but for magnetic metals and some other magnets set the film's thinning and inner displacements and each slab's far face, which DFT holds as they are. r²SCAN+rVV10 in our DFT code (PAW, 480 eV, dipole correction) relaxed up to 6 Å on each side of the interface, and the same atoms of each slab alone, for up to three pairs of endings. The values are those of the pair with the highest work of separation less the cost of its two cuts, which is the potential's less what the bare slabs gain in DFT. Band edges are those of the unstrained bulk crystals in HSE06, plus any spin–orbit shift from r²SCAN in VASP, lined up by the atoms' potentials in each slab's middle, and followed to the interface along any field there.", "check_against_measurements": {"summary": "The valence offsets were compared with published measurements on 103 pairs, whatever face was measured, and the conduction offsets on 40, many of them derived from measured gaps. They were 0.91 and 0.93 eV off (root mean square). Half of the valence offsets were within 0.38 eV, but 19 missed by over 1 eV, and the worst by 3.9 eV. Sorted afterwards, those with a face that is said to be made neutral by a partly filled plane, or with a warning of a field, did no better than predicting no change, and those with a gap of over 6 eV were about 1.2 eV off. The work and the dipole are unchecked. About a fifth of the library was added after this comparison: most of its magnets, ordered alloys and semimetals, every crystal of over 24 atoms, and those with Pr, Nd or a noble gas.", "properties": {"valence offset": {"bar": "missed, with a mean error in a change of 0.92 eV, against a bar of 0.35 and 1.76 for predicting no change", "least_change_taken_as_resolved": "0.95 eV"}, "conduction offset": {"bar": "missed, with a mean error in a change of 0.70 eV, against a bar of 0.35 and 1.42 for predicting no change", "least_change_taken_as_resolved": "0.95 eV"}}}, "known_limit": "Our DFT code often warns that a k-mesh, which is shifted off Γ, lacks the crystal's symmetry. For 107 bulk crystals with that warning, the HSE06 gaps were within 0.1 eV of VASP's. Its effect on the slabs is untested.", "warnings": ["Nothing tests how far the two crystals would react in time, or whether this interface could be grown. Other faces, endings or oxygen contents can give very different values."], "caution": "Some of these results are doubtful; see the notes after them.", "substrate": {"formula": "Sb2S3", "space_group": "Pnma", "lattice_lengths_A": [11.443, 3.839, 11.22], "face": "(100)", "cells_in_the_ending": 1, "outer_planes_before_relaxing": "S, SbS at 0.8 Å, SbS at 1.9 Å, SbS at 2.8 Å", "on_the_relaxed_bare_face": "each element's outermost atom lies at a depth of 0.0 Å for S and 0.7 Å for Sb", "hse06_gap_eV": 1.78, "r2scan_rvv10_gap_without_spin_orbit_coupling_eV": 1.47, "spin_orbit_coupling_included": true, "bare_ionisation_energy_eV": 5.78, "bare_electron_affinity_eV": 4.0}, "film": {"formula": "La2Zr2O7", "space_group": "Fd-3m", "lattice_lengths_A": [10.784, 10.784, 10.784], "face": "(110)", "cells_in_the_ending": 1, "outer_planes_before_relaxing": "O₂, LaZr at 0.3 Å, O₂ at 0.7 Å, La₂Zr₂O₆ at 2.2 Å (the cut goes through a plane of O₄, and leaves it partly filled, with O₂)", "on_the_relaxed_bare_face": "each element's outermost atom lies at a depth of 0.0 Å for O, 0.2 Å for La and 0.3 Å for Zr", "note": "The lattice lengths are the unstrained crystal's, and the bare levels the strained film's.", "hse06_gap_eV": 5.55, "r2scan_rvv10_gap_without_spin_orbit_coupling_eV": 4.49, "spin_orbit_coupling_included": true, "bare_ionisation_energy_eV": 6.68, "bare_electron_affinity_eV": 1.13}, "fit": "1 cell of La₂Zr₂O₇(110) on 2 of Sb₂S₃(100), with [1-10] along [010], in 86.1 Å² and 190 atoms; the film is strained by +4.0% and +0.7% in the plane and −1.5% along its normal", "values": {"valence_offset_eV": -1.83, "conduction_offset_eV": 1.93, "work_of_separation_J_per_m2": 0.61, "shortest_distance_across_A": 2.1, "interface_dipole_eV": -0.93, "alignment": "straddling (type I), with the lower conduction edge in Sb₂S₃ and the higher valence edge in Sb₂S₃"}, "standard_errors": {}, "definitions": {"valence_offset_eV": "The film's valence edge less the substrate's.", "conduction_offset_eV": "The film's conduction edge less the substrate's.", "work_of_separation_J_per_m2": "The energy to part the interface into two relaxed slabs, with the film still strained.", "shortest_distance_across_A": "The shortest distance between an atom of the substrate and one of the film.", "interface_dipole_eV": "How far joining raises the film's levels against the substrate's, from where a common vacuum level puts them."}, "search": ["the learned potential PET-MAD, with D3's dispersion, relaxed 32 placings, and has a work of separation of 0.64 J/m² for this one", "Sb₂S₃ ends, before relaxing and in one cell of its face, in S, SbS at 0.8 Å, SbS at 1.9 Å, SbS at 2.8 Å", "La₂Zr₂O₇ ends, before relaxing and in one cell of its face, in O₂, LaZr at 0.3 Å, O₂ at 0.7 Å, La₂Zr₂O₆ at 2.2 Å (the cut goes through a plane of O₄, and leaves it partly filled, with O₂)"], "other_endings": [], "bonding": "shortest distance across 2.10 Å (O–Sb, the film's atom first); contacts within 1.17 times their covalent radii and 0.7 Å of both atoms' shortest: O–Sb 1.2 per nm² at 2.10 Å, Zr–S 1.2 per nm² at 3.02 Å, La–S 2.3 per nm² at 3.39–3.43 Å, La–Sb 2.3 per nm² at 3.58–3.63 Å, Zr–Sb 1.2 per nm² at 3.60 Å", "structure": {"cell_A": [[7.678, 0.0, 0.0], [0.0, 11.22, 0.0], [0.0, 0.0, 56.0]], "symbols": "S Sb S S Sb Sb S S Sb S S Sb S S Sb Sb S S Sb S S Sb S S Sb Sb S S Sb S S Sb S S Sb Sb S S Sb S S Sb S S Sb Sb S S Sb S S Sb S S Sb Sb S S Sb S S Sb S S Sb Sb S S Sb S S Sb S S Sb Sb S S Sb S O O La Zr O O La La Zr Zr O O O O O O O O O O La La Zr Zr O O O O La La Zr Zr O O O O O O O O O O La La Zr Zr O O O O La La Zr Zr O O O O O O O O O O La La Zr Zr O O O O La La Zr Zr O O O O O O O O O O La La Zr Zr O O O O La La Zr Zr O O O O O O O O La Zr O O", "substrate_atoms": 80, "positions_from_the_learned_potential_A": [[0.95, 2.08, 7.24], [2.87, 0.43, 7.93], [2.87, 4.95, 7.98], [0.96, 9.77, 9.06], [0.95, 3.83, 9.17], [2.87, 7.6, 9.92], [2.87, 1.31, 10.2], [0.95, 6.25, 10.95], [0.95, 10.8, 11.3], [2.87, 9.02, 11.97], [0.96, 3.47, 12.97], [2.88, 5.22, 13.63], [2.88, 0.68, 13.9], [0.96, 6.98, 14.75], [0.96, 1.95, 14.99], [2.88, 9.27, 15.65], [2.88, 4.24, 15.89], [0.96, 10.54, 16.74], [0.96, 6.0, 17.01], [2.88, 7.75, 17.66], [0.96, 2.14, 18.69], [2.88, 0.39, 19.35], [2.88, 4.93, 19.62], [0.96, 9.85, 20.47], [0.96, 3.66, 20.71], [2.88, 7.56, 21.37], [2.88, 1.37, 21.61], [0.96, 6.29, 22.46], [0.96, 10.83, 22.73], [2.88, 9.08, 23.39], [1.04, 3.58, 24.41], [2.95, 5.21, 24.99], [2.88, 0.62, 25.41], [0.94, 7.17, 26.26], [0.86, 2.18, 26.45], [2.92, 9.84, 26.99], [2.88, 4.38, 27.34], [1.03, 10.62, 28.41], [1.25, 5.86, 28.74], [2.98, 7.53, 29.53], [4.79, 2.08, 7.24], [6.71, 0.43, 7.93], [6.71, 4.95, 7.98], [4.79, 9.77, 9.06], [4.79, 3.83, 9.17], [6.71, 7.6, 9.92], [6.71, 1.31, 10.2], [4.79, 6.25, 10.95], [4.79, 10.8, 11.3], [6.71, 9.02, 11.97], [4.8, 3.47, 12.97], [6.72, 5.22, 13.63], [6.72, 0.68, 13.9], [4.8, 6.98, 14.75], [4.8, 1.95, 14.99], [6.72, 9.27, 15.65], [6.72, 4.24, 15.89], [4.8, 10.54, 16.74], [4.8, 6.0, 17.01], [6.72, 7.75, 17.66], [4.8, 2.14, 18.69], [6.72, 0.39, 19.35], [6.72, 4.93, 19.62], [4.8, 9.85, 20.47], [4.8, 3.66, 20.71], [6.72, 7.56, 21.37], [6.72, 1.37, 21.61], [4.8, 6.29, 22.46], [4.8, 10.83, 22.73], [6.72, 9.08, 23.39], [4.7, 3.48, 24.36], [6.9, 5.68, 25.27], [6.74, 0.78, 25.39], [4.9, 7.16, 26.32], [4.85, 2.06, 26.35], [6.8, 9.33, 27.36], [6.77, 4.09, 27.23], [4.75, 10.76, 28.36], [4.95, 6.34, 28.62], [6.64, 7.98, 29.47], [6.76, 1.6, 48.75], [2.51, 1.59, 48.76], [4.64, 3.04, 48.5], [0.8, 2.7, 48.42], [2.29, 4.26, 48.19], [6.98, 4.26, 48.19], [2.73, 0.1, 46.76], [6.53, 0.1, 46.77], [2.63, 5.49, 46.61], [6.64, 5.49, 46.61], [4.63, 1.7, 46.72], [0.79, 10.1, 46.62], [0.79, 6.41, 46.66], [4.64, 4.87, 46.84], [0.8, 1.95, 46.62], [4.63, 9.76, 46.74], [2.39, 4.24, 45.09], [3.09, 7.12, 45.35], [6.18, 7.12, 45.35], [6.88, 4.24, 45.09], [0.79, 8.46, 45.05], [4.63, 2.76, 44.72], [0.79, 2.79, 44.74], [4.63, 8.6, 45.0], [6.87, 1.51, 44.48], [6.19, 9.9, 44.48], [3.07, 9.91, 44.48], [2.4, 1.51, 44.48], [6.55, 5.69, 42.96], [2.71, 5.69, 42.96], [6.55, 0.08, 42.96], [2.71, 0.08, 42.96], [0.8, 7.08, 42.96], [4.63, 4.3, 42.96], [4.63, 0.96, 42.96], [0.8, 10.42, 42.97], [4.63, 7.6, 42.96], [0.79, 3.79, 42.96], [6.22, 9.9, 41.41], [6.89, 1.48, 41.41], [2.38, 1.49, 41.41], [3.05, 9.9, 41.41], [4.63, 2.89, 41.08], [0.79, 8.5, 41.08], [4.63, 8.5, 41.08], [0.8, 2.89, 41.08], [3.05, 7.1, 40.76], [2.38, 4.28, 40.76], [6.89, 4.28, 40.76], [6.22, 7.1, 40.76], [2.71, 0.08, 39.21], [6.55, 0.08, 39.21], [2.71, 5.69, 39.21], [6.55, 5.69, 39.21], [4.63, 1.47, 39.21], [0.79, 9.91, 39.21], [0.79, 6.57, 39.2], [4.63, 4.81, 39.21], [0.8, 1.99, 39.21], [4.63, 9.4, 39.21], [2.38, 4.29, 37.65], [3.05, 7.09, 37.65], [6.22, 7.1, 37.65], [6.89, 4.29, 37.65], [0.79, 8.5, 37.33], [4.63, 2.89, 37.33], [0.79, 2.89, 37.33], [4.64, 8.5, 37.33], [6.89, 1.49, 37.0], [6.22, 9.89, 37.0], [3.05, 9.89, 37.0], [2.38, 1.49, 37.0], [6.55, 5.69, 35.45], [2.71, 5.69, 35.45], [6.55, 0.08, 35.45], [2.71, 0.08, 35.45], [0.8, 7.08, 35.45], [4.63, 4.3, 35.45], [4.63, 0.96, 35.45], [0.8, 10.42, 35.46], [4.63, 7.6, 35.45], [0.79, 3.79, 35.45], [6.21, 9.89, 33.94], [6.89, 1.52, 33.96], [2.4, 1.52, 33.93], [3.06, 9.88, 33.97], [4.65, 2.75, 33.64], [0.79, 8.51, 33.42], [4.64, 8.61, 33.47], [0.81, 2.79, 33.66], [3.08, 7.11, 33.17], [2.39, 4.25, 33.26], [6.85, 4.25, 33.34], [6.16, 7.11, 33.14], [2.77, 0.05, 31.53], [6.5, 11.2, 31.55], [2.68, 5.62, 31.84], [6.62, 5.52, 31.86], [4.7, 1.59, 31.7], [0.82, 10.09, 31.84], [0.78, 6.41, 31.81], [4.62, 4.83, 31.56], [0.77, 1.93, 31.77], [4.61, 9.75, 31.74], [2.11, 4.49, 30.13], [7.03, 4.23, 30.35], [4.75, 2.95, 29.81], [0.76, 2.67, 29.98], [6.76, 1.61, 29.62], [2.6, 1.78, 29.74]], "relaxed_positions_A": [[0.95, 2.08, 7.24], [2.87, 0.43, 7.93], [2.87, 4.95, 7.98], [0.96, 9.77, 9.06], [0.95, 3.83, 9.17], [2.87, 7.6, 9.92], [2.87, 1.31, 10.2], [0.95, 6.25, 10.95], [0.95, 10.8, 11.3], [2.87, 9.02, 11.97], [0.96, 3.47, 12.97], [2.88, 5.22, 13.63], [2.88, 0.68, 13.9], [0.96, 6.98, 14.75], [0.96, 1.95, 14.99], [2.88, 9.27, 15.65], [2.88, 4.24, 15.89], [0.96, 10.54, 16.74], [0.96, 6.0, 17.01], [2.88, 7.75, 17.66], [0.96, 2.14, 18.69], [2.88, 0.39, 19.35], [2.88, 4.93, 19.62], [0.96, 9.85, 20.47], [0.96, 3.66, 20.71], [2.88, 7.56, 21.37], [2.88, 1.37, 21.61], [0.96, 6.29, 22.46], [0.96, 10.83, 22.73], [2.88, 9.08, 23.39], [1.02, 3.56, 24.42], [2.9, 5.26, 25.06], [2.87, 0.56, 25.42], [0.95, 7.06, 26.22], [0.83, 2.17, 26.45], [2.89, 9.8, 27.07], [2.86, 4.33, 27.36], [1.01, 10.65, 28.45], [1.23, 5.83, 28.81], [2.97, 7.55, 29.56], [4.79, 2.08, 7.24], [6.71, 0.43, 7.93], [6.71, 4.95, 7.98], [4.79, 9.77, 9.06], [4.79, 3.83, 9.17], [6.71, 7.6, 9.92], [6.71, 1.31, 10.2], [4.79, 6.25, 10.95], [4.79, 10.8, 11.3], [6.71, 9.02, 11.97], [4.8, 3.47, 12.97], [6.72, 5.22, 13.63], [6.72, 0.68, 13.9], [4.8, 6.98, 14.75], [4.8, 1.95, 14.99], [6.72, 9.27, 15.65], [6.72, 4.24, 15.89], [4.8, 10.54, 16.74], [4.8, 6.0, 17.01], [6.72, 7.75, 17.66], [4.8, 2.14, 18.69], [6.72, 0.39, 19.35], [6.72, 4.93, 19.62], [4.8, 9.85, 20.47], [4.8, 3.66, 20.71], [6.72, 7.56, 21.37], [6.72, 1.37, 21.61], [4.8, 6.29, 22.46], [4.8, 10.83, 22.73], [6.72, 9.08, 23.39], [4.68, 3.47, 24.36], [6.88, 5.6, 25.25], [6.73, 0.71, 25.4], [4.88, 7.11, 26.31], [4.83, 2.05, 26.32], [6.75, 9.39, 27.42], [6.74, 4.06, 27.25], [4.75, 10.75, 28.4], [4.93, 6.33, 28.62], [6.63, 7.94, 29.49], [6.78, 1.63, 48.8], [2.53, 1.62, 48.81], [4.67, 3.07, 48.55], [0.82, 2.73, 48.47], [2.32, 4.29, 48.23], [7.0, 4.29, 48.24], [2.76, 0.14, 46.81], [6.56, 0.14, 46.82], [2.65, 5.52, 46.65], [6.67, 5.52, 46.66], [4.66, 1.73, 46.76], [0.82, 10.13, 46.66], [0.82, 6.44, 46.71], [4.66, 4.9, 46.89], [0.83, 1.98, 46.67], [4.66, 9.79, 46.79], [2.42, 4.27, 45.14], [3.12, 7.15, 45.4], [6.2, 7.15, 45.4], [6.9, 4.28, 45.14], [0.82, 8.49, 45.1], [4.66, 2.79, 44.77], [0.82, 2.82, 44.79], [4.66, 8.64, 45.05], [6.9, 1.55, 44.53], [6.22, 9.94, 44.53], [3.1, 9.94, 44.53], [2.42, 1.55, 44.53], [6.58, 5.73, 43.01], [2.74, 5.72, 43.01], [6.58, 0.12, 43.01], [2.74, 0.11, 43.01], [0.82, 7.11, 43.01], [4.66, 4.34, 43.01], [4.66, 1.0, 43.01], [0.82, 10.45, 43.02], [4.66, 7.63, 43.01], [0.82, 3.82, 43.01], [6.24, 9.93, 41.46], [6.92, 1.52, 41.46], [2.4, 1.52, 41.46], [3.07, 9.93, 41.45], [4.66, 2.92, 41.13], [0.82, 8.53, 41.13], [4.66, 8.53, 41.13], [0.82, 2.92, 41.13], [3.08, 7.13, 40.81], [2.4, 4.32, 40.81], [6.92, 4.32, 40.81], [6.24, 7.13, 40.81], [2.74, 0.12, 39.25], [6.58, 0.11, 39.26], [2.74, 5.73, 39.25], [6.58, 5.72, 39.25], [4.66, 1.5, 39.26], [0.82, 9.95, 39.25], [0.82, 6.61, 39.25], [4.66, 4.84, 39.26], [0.82, 2.02, 39.25], [4.66, 9.43, 39.25], [2.4, 4.32, 37.7], [3.08, 7.13, 37.7], [6.24, 7.13, 37.7], [6.91, 4.32, 37.7], [0.82, 8.53, 37.38], [4.66, 2.92, 37.38], [0.82, 2.92, 37.38], [4.66, 8.53, 37.38], [6.91, 1.52, 37.05], [6.24, 9.93, 37.05], [3.08, 9.93, 37.05], [2.41, 1.52, 37.05], [6.58, 5.73, 35.5], [2.74, 5.72, 35.5], [6.58, 0.12, 35.5], [2.74, 0.11, 35.5], [0.82, 7.11, 35.5], [4.66, 4.34, 35.5], [4.66, 1.0, 35.49], [0.82, 10.45, 35.5], [4.66, 7.63, 35.5], [0.82, 3.82, 35.5], [6.26, 9.91, 33.98], [6.92, 1.53, 33.98], [2.42, 1.54, 33.96], [3.08, 9.9, 34.01], [4.66, 2.79, 33.68], [0.83, 8.55, 33.48], [4.67, 8.64, 33.51], [0.83, 2.83, 33.71], [3.11, 7.14, 33.2], [2.43, 4.28, 33.31], [6.87, 4.27, 33.37], [6.19, 7.14, 33.17], [2.79, 0.09, 31.63], [6.54, 11.26, 31.68], [2.71, 5.65, 31.89], [6.64, 5.56, 31.89], [4.71, 1.65, 31.72], [0.84, 10.13, 31.88], [0.82, 6.43, 31.83], [4.65, 4.87, 31.57], [0.8, 1.96, 31.81], [4.65, 9.79, 31.8], [2.14, 4.5, 30.16], [7.09, 4.29, 30.34], [4.76, 2.97, 29.82], [0.78, 2.69, 30.01], [6.78, 1.64, 29.64], [2.61, 1.79, 29.75]], "largest_force_eV_per_A": 0.056}, "notes_on_the_results": {"warnings": ["In the slab of La₂Zr₂O₇, the elements' potentials have shifted from the bulk's by amounts that differ by 0.34 eV, and their mean places its edges.", "La₂Zr₂O₇'s bare levels, and so the dipole, are those of its partly filled plane, and may be far from a real surface's. So may the line-up, where the crystals hardly bond."]}, "run_times": ["structure search with the learned potential PET-MAD and D3 (190 atoms): 546 s on 16 vCPUs (AMD EPYC).", "r²SCAN+rVV10 potentials and edges of a bulk crystal in our DFT code, 2 runs (20 to 22 atoms): 6 to 9 s each on 16 vCPUs (AMD EPYC).", "HSE06 band edges of a bulk crystal in our DFT code (20 atoms): 18 s on 16 vCPUs (AMD EPYC).", "HSE06 band edges of a bulk crystal in our DFT code (22 atoms): 13 s on 60 vCPUs (AMD EPYC).", "r²SCAN+rVV10 relaxation of a slab in our DFT code, 3 runs (80 to 190 atoms): 67 to 737 s each on 16 vCPUs (AMD EPYC, Intel Xeon).", "r²SCAN+rVV10 single point of a slab in our DFT code, 3 runs (80 to 190 atoms): 52 to 242 s each on 16 vCPUs (AMD EPYC)."]}